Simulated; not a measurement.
{"subject": "Diffusion of Si along the coincidence interface of Ir(111) with Ti-terminated TiN(111)", "series": ["Solutes and the host's own atoms diffusing along the coincidence interface of Ir(111) with Ti-terminated TiN(111), in which the moving element changes", "Diffusion of Si along interfaces of Ir (fcc), in which the liner or cap changes"], "method": "Plane-wave PAW r²SCAN, at a cutoff of 570 eV, with no spin–orbit coupling, zero-point energy, tunnelling or entropy. The periodic cell has 187 sites and one defect, 10.9 Å from its images. Its size is fixed, as are the atoms at its second interface, 13.4 Å away through the Ir and 9.4 Å on the other side. The perfect crystal's cell has 108 sites, and meshes that are about as dense. A learned potential proposed the defect's forms and the hops between them, some of several atoms at once, from 4.5 Å into the Ir, where heights are negative, to 1.0 Å beyond the interface. The guest wasn't tried on the sites of the TiN or inside that, where it may lie lower. An optimiser of ours then relaxed on r²SCAN's forces the forms that might be lowest, and the forms and saddles of the lowest routes, aiming at 0.03 eV/Å, on 4 k-points and with a Gaussian smearing of 0.25 eV. Those runs had no spin. It passed by those of the host's hops that the potential, corrected by the case's DFT results, put about 0.3 eV or more under their route's top. Hops in which atoms pass from site to site in a ring round the cell were left out. Each relaxed hop was traced from end to end, in steps that move no atom by more than about 1 Å, so a short one may have no points but its ends and its top. No frequencies were calculated. Each energy is a single point on 25 k-points, with a search for lower electronic states, extrapolated from a smearing of 0.15 eV. There the program solves a few k-points and interpolates to the rest, and the search's trials take a coarser mesh. The other methods are such single points on r²SCAN's deciding structures, on 25 k-points, scaled to their own volume of Ir: PBEsol (480 eV, lengths × 0.9959) and RPBE (480 eV, lengths × 1.011). Lengths, charges and moments are r²SCAN's. A route is a chain of hops that carries Si on without end, at least partly along the named direction, and its migration barrier is its highest point over that defect's lowest form. A guest and its vacancy or extra atom travel together, within about half the cell's width, so routes on which they part are left out. Each activation energy counts from the lowest state in its own cell, so where the interface binds the mover it can have a higher one than the crystal and still carry more. An activation energy adds the cost of forming that defect from the lowest state of Si in the same cell, with the host's atoms taken from or given to the perfect crystal.", "known_errors": "In random cases without a gap, a second search, twice as hard and on another potential, changed the easiest direction's value by 0.03 eV on average (2% of the mean value), and by over 0.1 eV in 4 of 32, and the other direction's by 0.02 eV on average (1% of the mean value), and by over 0.1 eV in 3 of 32. In tests, mostly of metals' grain boundaries, a new search in a cell of about twice the area changed the easiest direction's value by 0.15 eV on average (8% of the mean value), and by over 0.1 eV in 7 of 12, and the other direction's by 0.13 eV on average (6% of the mean value), and by over 0.1 eV in 3 of 11. One ordered boundary or interface at 0 K isn't a real one, which is more disordered and has many routes.", "lab_check": "This sort missed its lab check, of activation energies along wires' interfaces. Differences between liners or caps were off by 0.39 eV, or 128% of their measured size. Real liners and caps are often amorphous, and ours are crystals.", "clean_interface": {"method": "r²SCAN", "surface_cells_of_wire_and_partner": [16, 13], "angle_between_their_shortest_lattice_vectors_deg": 13.9, "wire_strain_percent": 0, "partner_principal_strains_percent": [0.8, 0.8], "wire_thickness_A": 13.4, "partner_thickness_A": 9.4, "wire_atoms_in_a_full_layer": 16, "wire_atoms_added_at_the_interface": 0, "wires_outer_layers": [{"atoms": 16, "spacing_from_the_partners_first_layer_A": 2.2}], "pairs_across_the_interface": {"Ir-N": {"shortest_A": 3.36}, "Ir-Ti": {"shortest_A": 2.41, "within_3.61_A": {"pairs_per_nm2": 46.9, "mean_A": 2.88}}}, "work_of_separation_J_m2": 5.85, "work_of_parting_one_layer_within_the_wire_J_m2": 3.65, "found_by": "learned potentials' searches over translations and the number of the wire's atoms, with the lowest forms relaxed in r²SCAN. The orientation and termination were chosen, and the interface was kept sharp."}, "doubts": ["Some of these results are doubtful; see the notes after them."], "in_the_perfect_crystal": [{"defect": "Si on a site", "searched": {"PET-MAD": {"starts": 5, "forms": 1}, "r²SCAN": {"forms": 1}}, "forms": [{"form": "A", "Si": {"neighbours_A": {"Ir": [2.7, 2.7, 2.7, 2.7, 2.7, 2.7, 2.7, 2.7, 2.7, 2.7, 2.7, 2.7]}, "next_atom_beyond_those_A": 3.84, "Voronoi_volume_A3": 13.9, "from_the_nearest_Ir_site_A": 0.0, "Bader_charge_e": 1.0}, "over_the_lowest_form_eV": {"r²SCAN": 0.0}}], "lowest_form_over_the_lowest_state_of_Si_here_eV": {"r²SCAN": 0.0, "PBEsol": 0.0, "RPBE": 0.0}}, {"defect": "Si in place of Ir, with one Ir vacancy", "searched": {"PET-MAD": {"starts": 20, "forms": 4, "paths": 8}, "r²SCAN": {"forms": 3, "paths": 2}}, "forms": [{"form": "A", "Si": {"neighbours_A": {"Ir": [2.57, 2.57, 2.57, 2.58, 2.7, 2.7, 2.81, 2.81, 2.81, 2.81, 2.9]}, "next_atom_beyond_those_A": 3.66, "Voronoi_volume_A3": 15.2, "from_the_nearest_Ir_site_A": 0.22, "Bader_charge_e": 1.0}, "emptiest_Ir_site_before_it_was_emptied": {"neighbours_A": {"Ir": [2.72, 2.72, 2.72, 2.72, 2.72, 2.72, 2.72, 2.72, 2.72, 2.72, 2.72, 2.72]}, "next_atom_beyond_those_A": 3.84, "Voronoi_volume_A3": 14.2}, "nearest_atom_to_that_site_now_A": 2.5, "Si_to_that_A": 2.5, "over_the_lowest_form_eV": {"r²SCAN": 0.0}}, {"form": "B", "Si": {"neighbours_A": {"Ir": [2.63, 2.63, 2.64, 2.64, 2.64, 2.7, 2.7, 2.76, 2.76, 2.76, 2.76, 2.85]}, "next_atom_beyond_those_A": 3.75, "Voronoi_volume_A3": 14.0, "from_the_nearest_Ir_site_A": 0.13, "Bader_charge_e": 1.02}, "emptiest_Ir_site_before_it_was_emptied": {"neighbours_A": {"Ir": [2.72, 2.72, 2.72, 2.72, 2.72, 2.72, 2.72, 2.72, 2.72, 2.72, 2.72, 2.72]}, "next_atom_beyond_those_A": 3.84, "Voronoi_volume_A3": 14.2}, "nearest_atom_to_that_site_now_A": 2.67, "Si_to_that_A": 5.31, "over_the_lowest_form_eV": {"r²SCAN": 0.09}}], "lowest_form_over_the_lowest_state_of_Si_here_eV": {"r²SCAN": 1.51, "PBEsol": 1.73, "RPBE": 1.41}, "main_hops": [{"hop": 1, "between_forms": ["A", "A"], "atoms_that_move_A": [["Si", 2.29]], "Si_at_the_top": {"neighbours_A": {"Ir": [2.34, 2.35, 2.35, 2.35]}, "next_atom_beyond_those_A": 3.0, "Voronoi_volume_A3": 17.0, "Bader_charge_e": 1.72}, "top_over_its_two_ends_eV": {"r²SCAN": [0.1, 0.1]}, "top_over_the_lowest_form_eV": {"r²SCAN": 0.1}}, {"hop": 2, "between_forms": ["A", "A"], "atoms_that_move_A": [["Ir", 2.63]], "Ir_at_the_top": {"neighbours_A": {"Si": [2.27], "Ir": [2.48, 2.53, 2.69, 2.69, 2.79]}, "next_atom_beyond_those_A": 3.23, "Voronoi_volume_A3": 17.8, "Bader_charge_e": -0.45}, "top_over_its_two_ends_eV": {"r²SCAN": [1.7, 1.7]}, "top_over_the_lowest_form_eV": {"r²SCAN": 1.7}}], "lowest_route_in_any_direction": {"hops_in_a_repeat": 4, "repeat_A": 2.72, "highest_hop": 2, "migration_barrier_eV": {"r²SCAN": 1.7, "PBEsol": 1.88, "RPBE": 1.57}}}, {"defect": "Si as an interstitial, or on a site beside an interstitial Ir atom", "not_calculated": "The learned potential put this defect's forms, and any routes that it found, over 1 eV above another's."}], "at_the_interface": [{"defect": "Si on a site", "searched": {"PET-MAD": {"starts": 28, "forms": 12}, "r²SCAN": {"forms": 6}}, "forms": [{"form": "A", "Si": {"height_A": -3.36, "neighbours_A": {"Ir": [2.66, 2.67, 2.67, 2.69, 2.69, 2.71, 2.71, 2.72, 2.73, 2.75, 2.8, 2.82]}, "next_atom_beyond_those_A": 3.81, "Voronoi_volume_A3": 14.2, "from_the_nearest_Ir_site_A": 0.01, "Bader_charge_e": 0.89}, "over_the_lowest_form_eV": {"r²SCAN": 0.0}}, {"form": "B", "Si": {"height_A": -3.33, "neighbours_A": {"Ir": [2.64, 2.67, 2.68, 2.68, 2.7, 2.71, 2.71, 2.72, 2.76, 2.79, 2.79, 2.83]}, "next_atom_beyond_those_A": 3.77, "Voronoi_volume_A3": 14.3, "from_the_nearest_Ir_site_A": 0.04, "Bader_charge_e": 0.89}, "over_the_lowest_form_eV": {"r²SCAN": 0.06}}, {"form": "C", "Si": {"height_A": -1.51, "neighbours_A": {"Ir": [2.42, 2.46, 2.48, 2.67, 2.68, 2.71, 2.73, 2.73, 2.81], "Ti": [2.57]}, "next_atom_beyond_those_A": 3.63, "Voronoi_volume_A3": 13.8, "from_the_nearest_Ir_site_A": 0.31, "Bader_charge_e": 0.79}, "over_the_lowest_form_eV": {"r²SCAN": 0.07}}], "lowest_form_over_the_lowest_state_of_Si_here_eV": {"r²SCAN": 0.0, "PBEsol": 0.0, "RPBE": 0.0}}, {"defect": "Si in place of Ir, with one Ir vacancy", "searched": {"PET-MAD": {"starts": 292, "forms": 274, "paths": 610}, "r²SCAN": {"forms": 25, "paths": 12, "further_tops_looked_at": 15}}, "forms": [{"form": "A", "Si": {"height_A": -3.46, "neighbours_A": {"Ir": [2.5, 2.57, 2.58, 2.61, 2.63, 2.66, 2.75, 2.76, 2.83, 2.86, 2.9]}, "next_atom_beyond_those_A": 3.71, "Voronoi_volume_A3": 14.5, "from_the_nearest_Ir_site_A": 0.09, "Bader_charge_e": 1.0}, "emptiest_Ir_site_before_it_was_emptied": {"height_A": -3.42, "neighbours_A": {"Ir": [2.68, 2.68, 2.68, 2.69, 2.69, 2.69, 2.72, 2.72, 2.72, 2.74, 2.74, 2.74]}, "next_atom_beyond_those_A": 3.82, "Voronoi_volume_A3": 14.0}, "nearest_atom_to_that_site_now_A": 2.42, "Si_to_that_A": 2.79, "over_the_lowest_form_eV": {"r²SCAN": 0.0}}, {"form": "B", "Si": {"height_A": -3.49, "neighbours_A": {"Ir": [2.48, 2.57, 2.57, 2.58, 2.6, 2.7, 2.75, 2.75, 2.8, 2.88, 2.89]}, "next_atom_beyond_those_A": 3.71, "Voronoi_volume_A3": 14.4, "from_the_nearest_Ir_site_A": 0.15, "Bader_charge_e": 1.06}, "emptiest_Ir_site_before_it_was_emptied": {"height_A": -3.42, "neighbours_A": {"Ir": [2.68, 2.68, 2.68, 2.69, 2.69, 2.69, 2.72, 2.72, 2.72, 2.74, 2.74, 2.74]}, "next_atom_beyond_those_A": 3.82, "Voronoi_volume_A3": 14.0}, "nearest_atom_to_that_site_now_A": 2.4, "Si_to_that_A": 2.79, "over_the_lowest_form_eV": {"r²SCAN": 0.0}}, {"form": "C", "Si": {"height_A": -1.67, "neighbours_A": {"Ir": [2.38, 2.39, 2.42, 2.56, 2.74, 2.8, 2.86, 2.88], "Ti": [2.68]}, "next_atom_beyond_those_A": 3.54, "Voronoi_volume_A3": 15.2, "from_the_nearest_Ir_site_A": 0.47, "Bader_charge_e": 1.02}, "emptiest_Ir_site_before_it_was_emptied": {"height_A": -3.42, "neighbours_A": {"Ir": [2.68, 2.68, 2.68, 2.69, 2.69, 2.69, 2.72, 2.72, 2.72, 2.74, 2.74, 2.74]}, "next_atom_beyond_those_A": 3.82, "Voronoi_volume_A3": 14.0}, "nearest_atom_to_that_site_now_A": 2.29, "Si_to_that_A": 2.29, "over_the_lowest_form_eV": {"r²SCAN": 0.01}}, {"form": "D", "Si": {"height_A": -3.35, "neighbours_A": {"Ir": [2.58, 2.58, 2.59, 2.61, 2.64, 2.66, 2.73, 2.77, 2.78, 2.84, 2.87]}, "next_atom_beyond_those_A": 3.71, "Voronoi_volume_A3": 14.7, "from_the_nearest_Ir_site_A": 0.19, "Bader_charge_e": 0.94}, "emptiest_Ir_site_before_it_was_emptied": {"height_A": -1.22, "neighbours_A": {"Ti": [2.41], "Ir": [2.67, 2.67, 2.67, 2.69, 2.69, 2.7, 2.72, 2.73, 2.74]}, "next_atom_beyond_those_A": 3.47, "Voronoi_volume_A3": 14.5}, "nearest_atom_to_that_site_now_A": 2.14, "Si_to_that_A": 2.54, "over_the_lowest_form_eV": {"r²SCAN": 0.07}}, {"form": "E", "Si": {"height_A": -3.5, "neighbours_A": {"Ir": [2.53, 2.56, 2.57, 2.58, 2.65, 2.71, 2.71, 2.72, 2.74, 2.77, 2.85]}, "next_atom_beyond_those_A": 3.74, "Voronoi_volume_A3": 14.2, "from_the_nearest_Ir_site_A": 0.09, "Bader_charge_e": 1.01}, "emptiest_Ir_site_before_it_was_emptied": {"height_A": -3.39, "neighbours_A": {"Ir": [2.67, 2.68, 2.69, 2.7, 2.71, 2.71, 2.72, 2.74, 2.74, 2.74, 2.78, 2.8]}, "next_atom_beyond_those_A": 3.8, "Voronoi_volume_A3": 14.3}, "nearest_atom_to_that_site_now_A": 2.34, "Si_to_that_A": 2.78, "over_the_lowest_form_eV": {"r²SCAN": 0.19}}, {"form": "F", "Si": {"height_A": -3.38, "neighbours_A": {"Ir": [2.57, 2.59, 2.65, 2.66, 2.71, 2.73, 2.75, 2.76, 2.77, 2.86, 2.93]}, "next_atom_beyond_those_A": 3.68, "Voronoi_volume_A3": 15.5, "from_the_nearest_Ir_site_A": 0.16, "Bader_charge_e": 0.88}, "emptiest_Ir_site_before_it_was_emptied": {"height_A": -3.36, "neighbours_A": {"Ir": [2.69, 2.7, 2.7, 2.7, 2.7, 2.72, 2.72, 2.73, 2.74, 2.75, 2.79, 2.8]}, "next_atom_beyond_those_A": 3.83, "Voronoi_volume_A3": 14.3}, "nearest_atom_to_that_site_now_A": 2.54, "Si_to_that_A": 2.54, "over_the_lowest_form_eV": {"r²SCAN": 0.42}}, {"form": "G", "Si": {"height_A": -3.4, "neighbours_A": {"Ir": [2.59, 2.62, 2.65, 2.67, 2.68, 2.69, 2.72, 2.73, 2.81, 2.83, 2.95]}, "next_atom_beyond_those_A": 3.74, "Voronoi_volume_A3": 15.3, "from_the_nearest_Ir_site_A": 0.11, "Bader_charge_e": 0.88}, "emptiest_Ir_site_before_it_was_emptied": {"height_A": -3.35, "neighbours_A": {"Ir": [2.69, 2.7, 2.7, 2.71, 2.71, 2.72, 2.73, 2.73, 2.74, 2.76, 2.79, 2.81]}, "next_atom_beyond_those_A": 3.8, "Voronoi_volume_A3": 14.4}, "nearest_atom_to_that_site_now_A": 2.63, "Si_to_that_A": 2.63, "over_the_lowest_form_eV": {"r²SCAN": 0.5}}], "lowest_form_over_the_lowest_state_of_Si_here_eV": {"r²SCAN": 1.03, "PBEsol": 1.31, "RPBE": 0.96}, "main_hops": [{"hop": 1, "between_forms": ["A", "E"], "atoms_that_move_A": [["Si", 2.82]], "Si_at_the_top": {"height_A": -3.53, "neighbours_A": {"Ir": [2.27, 2.35, 2.36, 2.46]}, "next_atom_beyond_those_A": 2.81, "Voronoi_volume_A3": 16.8, "Bader_charge_e": 1.56}, "top_over_its_two_ends_eV": {"r²SCAN": [0.75, 0.56]}, "top_over_the_lowest_form_eV": {"r²SCAN": 0.75}}, {"hop": 2, "between_forms": ["F", "one that isn't listed"], "atoms_that_move_A": [["Ir", 2.66]], "Ir_at_the_top": {"height_A": -3.42, "neighbours_A": {"Si": [2.28], "Ir": [2.56, 2.57, 2.71, 2.73, 2.84]}, "next_atom_beyond_those_A": 3.24, "Voronoi_volume_A3": 18.2, "Bader_charge_e": -0.48}, "top_over_the_lowest_form_eV": {"r²SCAN": 1.96}}, {"hop": 3, "between_forms": ["one that isn't listed", "one that isn't listed"], "atoms_that_move_A": [["Ir", 2.59]], "Ir_at_the_top": {"height_A": -2.42, "neighbours_A": {"Si": [2.29], "Ir": [2.54, 2.6, 2.68, 2.73, 2.83]}, "next_atom_beyond_those_A": 3.04, "Voronoi_volume_A3": 18.0, "Bader_charge_e": -0.5}, "top_over_the_lowest_form_eV": {"r²SCAN": 1.96}}, {"hop": 4, "between_forms": ["G", "one that isn't listed"], "atoms_that_move_A": [["Ir", 2.74]], "Ir_at_the_top": {"height_A": -3.44, "neighbours_A": {"Si": [2.28], "Ir": [2.57, 2.57, 2.68, 2.72, 2.86]}, "next_atom_beyond_those_A": 3.19, "Voronoi_volume_A3": 18.2, "Bader_charge_e": -0.49}, "top_over_the_lowest_form_eV": {"r²SCAN": 1.98}}, {"hop": 5, "between_forms": ["G", "F"], "atoms_that_move_A": [["Ir", 2.63]], "Ir_at_the_top": {"height_A": -3.17, "neighbours_A": {"Si": [2.28], "Ir": [2.48, 2.6, 2.69, 2.76, 2.86]}, "next_atom_beyond_those_A": 3.24, "Voronoi_volume_A3": 18.3, "Bader_charge_e": -0.48}, "top_over_its_two_ends_eV": {"r²SCAN": [1.48, 1.57]}, "top_over_the_lowest_form_eV": {"r²SCAN": 1.98}}], "lowest_route_along_[-101]": {"hops_in_a_repeat": 25, "repeat_A": {"[-101]": 10.87, "[1-21]": 0.0}, "highest_hop": 5, "migration_barrier_eV": {"r²SCAN": 1.98, "PBEsol": 2.13, "RPBE": 1.84}}, "lowest_route_along_[1-21]": {"hops_in_a_repeat": 25, "repeat_A": {"[-101]": 5.44, "[1-21]": 9.42}, "highest_hop": 5, "migration_barrier_eV": {"r²SCAN": 1.98, "PBEsol": 2.13, "RPBE": 1.84}}}, {"defect": "Si as an interstitial, or on a site beside an interstitial Ir atom", "not_calculated": "The learned potential put this defect's forms, and any routes that it found, over 1 eV above another's."}], "result": {"in the perfect crystal": {"carried_in_r²SCAN_by": "Si in place of Ir, with one Ir vacancy", "activation_energy_eV": {"r²SCAN": 3.21, "PBEsol": 3.61, "RPBE": 2.99}}, "along [-101]": {"carried_in_r²SCAN_by": "Si in place of Ir, with one Ir vacancy", "activation_energy_eV": {"r²SCAN": 3.01, "PBEsol": 3.44, "RPBE": 2.81}}, "along [1-21]": {"carried_in_r²SCAN_by": "Si in place of Ir, with one Ir vacancy", "activation_energy_eV": {"r²SCAN": 3.01, "PBEsol": 3.44, "RPBE": 2.81}}, "segregation_energy_eV_negative_if_bound": {"r²SCAN": -0.07, "PBEsol": -0.08, "RPBE": -0.09}, "easiest_top_over_the_lowest_state_in_the_perfect_crystal_eV": {"r²SCAN": 2.94, "PBEsol": 3.35, "RPBE": 2.72}, "easiest_direction_less_the_perfect_crystal_eV": {"r²SCAN": -0.2, "PBEsol": -0.17, "RPBE": -0.18}, "agreement": "The methods agree on the sign. In r²SCAN, PBEsol and RPBE the activation energy is lower along the interface. They span 0.03 eV, or 15% of the largest.", "with_the_segregation_energy_counted": {"about": "That difference plus the segregation energy is the change in the activation energy of the flux of Si, while it's dilute and in equilibrium with the perfect crystal. A strongly bound one soon fills its sites, and then gains less.", "easiest_direction_less_the_perfect_crystal_eV": {"r²SCAN": -0.28, "PBEsol": -0.25, "RPBE": -0.27}, "agreement": "The methods agree on the sign. In r²SCAN, PBEsol and RPBE that flux has a lower activation energy along the interface. They span 0.03 eV, or 11% of the largest."}, "log10_rates": {"about": "The common logarithm of (kT/h) exp(−E/kT), per second, with that activation energy as E. The prefactor is assumed, and entropies and correlation are left out, so it may be off by a few powers of ten.", "at_100_C": {"easiest direction": {"r²SCAN": -27.8, "PBEsol": -33.6, "RPBE": -25.1, "spread": 8.5}, "perfect crystal": {"r²SCAN": -30.5, "PBEsol": -35.9, "RPBE": -27.5, "spread": 8.4}}, "at_400_C": {"easiest direction": {"r²SCAN": -9.4, "PBEsol": -12.6, "RPBE": -7.9, "spread": 4.7}, "perfect crystal": {"r²SCAN": -10.9, "PBEsol": -13.9, "RPBE": -9.2, "spread": 4.7}}}}, "structures": {"of": "Si in place of Ir, with one Ir vacancy, at the interface, relaxed in r²SCAN", "cell_A": [[10.8748, 0.0, 0.0], [-5.4374, 9.4178, 0.0], [5.4374, -3.1393, 22.7769]], "interface_at_z_A": 11.39, "symbols": "N N N N N N N N N N N N N Ti Ti Ti Ti Ti Ti Ti Ti Ti Ti Ti Ti Ti Ir Ir Ir Ir Ir Ir Ir Ir Ir Ir Ir Ir Ir Ir Ir Ir Ti Ti Ti Ti Ti Ti Ti Ti Ti Ti Ti Ti Ti N N N N N N N N N N N N N Ti Ti Ti Ti Ti Ti Ti Ti Ti Ti Ti Ti Ti N N N N N N N N N N N N N Ti Ti Ti Ti Ti Ti Ti Ti Ti Ti Ti Ti Ti Ir Ir Ir Ir Ir Ir Ir Ir Ir Ir Ir Ir Ir Ir Ir Ir Ir Ir Ir Ir Ir Ir Ir Ir Ir Ir Ir Ir Ir Ir Ir Ir Ir Ir Ir Ir Ir Ir Ir Ir Ir Ir Ir Ir Ir Ir Ir Ir Ir Ir Ir Ir Ir Ir Ir Ir Ir Ir Ir Ir Ir Ir Ir Ir Ir Ir Ir Ir Ir Ir Ir Ir Ir Ir Ir Ir Ir Ir Si", "lowest_form_A": [[10.06, 3.41, 18.51], [12.15, 1.18, 18.54], [2.07, 4.09, 18.52], [14.24, -1.0, 18.51], [4.22, 1.89, 18.58], [4.96, 4.81, 18.58], [-0.0, 6.28, 18.48], [6.3, -0.26, 18.52], [7.12, 2.71, 18.58], [7.94, 5.58, 18.52], [8.32, -2.42, 18.51], [9.21, 0.51, 18.54], [11.26, -1.7, 18.54], [8.82, 2.23, 19.69], [10.87, -0.0, 19.68], [11.68, 2.86, 19.7], [12.95, -2.13, 19.7], [2.96, 0.66, 19.69], [3.66, 3.53, 19.69], [9.62, 5.13, 19.69], [5.07, -1.48, 19.69], [5.98, 1.4, 19.69], [6.66, 4.48, 19.69], [1.62, 5.77, 19.69], [8.0, -0.73, 19.7], [4.53, 6.53, 19.69], [-0.0, 6.28, 21.84], [4.01, -0.76, 21.88], [2.68, 1.65, 21.89], [1.41, 3.98, 21.88], [2.77, 6.32, 21.88], [6.72, -0.77, 21.88], [5.36, 1.6, 22.01], [4.14, 3.97, 22.01], [5.53, 6.27, 21.89], [9.54, -0.8, 21.83], [8.1, 1.49, 21.89], [6.81, 3.85, 22.01], [8.18, 6.21, 21.88], [12.23, -0.75, 21.83], [10.84, 1.55, 21.83], [9.53, 3.86, 21.88], [7.49, 7.19, 12.49], [9.6, 4.93, 12.45], [4.91, -1.38, 12.42], [0.88, 2.87, 12.5], [1.8, 5.84, 12.34], [7.93, -0.68, 12.49], [2.88, 0.72, 12.49], [3.8, 3.63, 12.48], [4.64, 6.54, 12.47], [10.87, -0.01, 12.5], [5.8, 1.47, 12.5], [6.68, 4.28, 12.5], [8.8, 2.12, 12.48], [-1.68, 6.72, 13.57], [0.45, 4.6, 13.56], [1.22, 7.49, 13.55], [2.54, 2.4, 13.67], [3.35, 5.31, 13.63], [9.6, -1.2, 13.64], [4.58, 0.24, 13.66], [5.43, 3.13, 13.71], [6.25, 6.0, 13.68], [12.53, -0.52, 13.64], [7.51, 0.99, 13.67], [8.36, 3.83, 13.66], [10.48, 1.68, 13.65], [7.94, 5.54, 14.84], [10.04, 3.37, 14.85], [0.01, 6.27, 14.75], [12.14, 1.19, 14.87], [2.09, 4.11, 14.82], [2.91, 7.0, 14.82], [3.34, -0.99, 14.84], [4.18, 1.92, 14.86], [5.0, 4.82, 14.85], [11.27, -1.71, 14.86], [6.26, -0.25, 14.83], [7.11, 2.66, 14.86], [9.2, 0.49, 14.87], [9.63, 5.07, 16.06], [11.72, 2.9, 16.08], [1.66, 5.8, 16.05], [2.93, 0.7, 16.1], [3.76, 3.62, 16.1], [4.58, 6.52, 16.09], [5.02, -1.46, 16.06], [5.86, 1.44, 16.11], [6.68, 4.34, 16.11], [12.96, -2.19, 16.08], [7.94, -0.72, 16.08], [8.79, 2.18, 16.1], [10.87, -0.01, 16.09], [8.36, 3.87, 17.34], [10.47, 1.7, 17.31], [0.42, 4.59, 17.32], [12.55, -0.5, 17.31], [2.51, 2.4, 17.33], [3.33, 5.3, 17.33], [9.2, 6.75, 17.32], [4.61, 0.23, 17.34], [5.44, 3.14, 17.38], [6.26, 6.04, 17.33], [6.68, -1.93, 17.31], [7.54, 0.97, 17.33], [9.6, -1.2, 17.31], [-4.07, 8.66, 1.4], [-0.02, 1.57, 1.39], [-1.4, 3.93, 1.41], [-2.72, 6.32, 1.41], [-1.34, 8.67, 1.41], [2.71, 1.58, 1.37], [1.32, 3.9, 1.41], [0.0, 6.28, 1.45], [1.4, 8.62, 1.4], [5.46, 1.57, 1.37], [4.07, 3.91, 1.37], [2.74, 6.24, 1.41], [4.09, 8.62, 1.4], [8.16, 1.56, 1.37], [6.78, 3.95, 1.37], [5.44, 6.29, 1.38], [-2.71, 7.88, 3.62], [1.36, 0.79, 3.58], [-0.02, 3.14, 3.62], [-1.37, 5.51, 3.62], [0.01, 7.85, 3.62], [4.08, 0.81, 3.6], [2.71, 3.15, 3.6], [1.35, 5.49, 3.63], [2.73, 7.84, 3.61], [6.8, 0.79, 3.6], [5.44, 3.15, 3.6], [4.1, 5.49, 3.6], [5.45, 7.86, 3.59], [9.51, 0.79, 3.6], [8.14, 3.14, 3.61], [6.8, 5.5, 3.6], [-1.34, 7.07, 5.85], [2.72, 0.01, 5.82], [1.35, 2.36, 5.82], [0.01, 4.72, 5.9], [1.35, 7.06, 5.85], [5.45, -0.0, 5.83], [4.08, 2.36, 5.83], [2.7, 4.72, 5.84], [4.09, 7.07, 5.8], [8.17, 0.01, 5.82], [6.8, 2.37, 5.83], [5.43, 4.72, 5.82], [6.8, 7.09, 5.82], [10.88, 0.02, 5.82], [9.51, 2.37, 5.83], [8.16, 4.74, 5.83], [4.1, -0.75, 8.0], [2.72, 1.61, 8.06], [2.78, 6.29, 7.97], [6.83, -0.77, 8.01], [5.44, 1.58, 8.05], [4.08, 3.92, 8.03], [5.43, 6.28, 8.03], [9.52, -0.8, 8.03], [8.14, 1.59, 8.04], [6.77, 3.95, 8.04], [8.13, 6.32, 8.02], [12.25, -0.74, 8.04], [10.85, 1.59, 8.05], [9.44, 3.93, 8.02], [1.21, 5.4, 9.87], [0.04, 7.71, 10.05], [4.13, 0.77, 10.32], [2.64, 3.14, 10.34], [4.0, 5.45, 10.29], [2.7, 7.76, 10.26], [6.83, 0.76, 10.32], [5.42, 3.14, 10.35], [6.75, 5.55, 10.33], [5.45, 7.87, 10.34], [9.48, 0.73, 10.35], [8.09, 3.19, 10.31], [-1.31, 5.57, 10.1], [-2.66, 7.9, 10.27], [1.32, 0.82, 10.36], [-0.13, 3.14, 10.34], [1.32, 3.82, 7.93]], "top_of_the_easiest_route_A": [[10.06, 3.41, 18.51], [12.15, 1.18, 18.54], [2.07, 4.09, 18.52], [14.24, -1.0, 18.51], [4.22, 1.89, 18.58], [4.96, 4.81, 18.58], [-0.0, 6.28, 18.48], [6.3, -0.26, 18.52], [7.12, 2.71, 18.58], [7.94, 5.58, 18.52], [8.32, -2.42, 18.51], [9.21, 0.51, 18.54], [11.26, -1.7, 18.54], [8.82, 2.23, 19.69], [10.87, -0.0, 19.68], [11.68, 2.86, 19.7], [12.95, -2.13, 19.7], [2.96, 0.66, 19.69], [3.66, 3.53, 19.69], [9.62, 5.13, 19.69], [5.07, -1.48, 19.69], [5.98, 1.4, 19.69], [6.66, 4.48, 19.69], [1.62, 5.77, 19.69], [8.0, -0.73, 19.7], [4.53, 6.53, 19.69], [-0.0, 6.28, 21.84], [4.01, -0.76, 21.88], [2.68, 1.65, 21.89], [1.41, 3.98, 21.88], [2.77, 6.32, 21.88], [6.72, -0.77, 21.88], [5.36, 1.6, 22.01], [4.14, 3.97, 22.01], [5.53, 6.27, 21.89], [9.54, -0.8, 21.83], [8.1, 1.49, 21.89], [6.81, 3.85, 22.01], [8.18, 6.21, 21.88], [12.23, -0.75, 21.83], [10.84, 1.55, 21.83], [9.53, 3.86, 21.88], [7.49, 7.18, 12.48], [9.64, 4.93, 12.49], [4.9, -1.43, 12.5], [0.88, 2.87, 12.53], [1.76, 5.86, 12.49], [7.92, -0.67, 12.48], [2.88, 0.73, 12.46], [3.81, 3.64, 12.54], [4.62, 6.54, 12.43], [10.89, 0.0, 12.48], [5.8, 1.48, 12.48], [6.69, 4.3, 12.5], [8.79, 2.13, 12.48], [-1.69, 6.7, 13.61], [0.46, 4.59, 13.62], [1.22, 7.51, 13.6], [2.54, 2.4, 13.69], [3.36, 5.33, 13.66], [9.6, -1.19, 13.63], [4.58, 0.24, 13.66], [5.44, 3.14, 13.71], [6.24, 6.01, 13.66], [12.54, -0.52, 13.64], [7.51, 0.99, 13.67], [8.36, 3.83, 13.67], [10.48, 1.68, 13.65], [7.94, 5.54, 14.84], [10.04, 3.37, 14.86], [-0.0, 6.27, 14.81], [12.14, 1.19, 14.87], [2.1, 4.11, 14.86], [2.93, 7.02, 14.84], [3.33, -0.98, 14.85], [4.19, 1.92, 14.86], [5.01, 4.83, 14.86], [11.27, -1.7, 14.85], [6.27, -0.24, 14.84], [7.11, 2.66, 14.86], [9.21, 0.5, 14.86], [9.62, 5.07, 16.08], [11.72, 2.89, 16.09], [1.67, 5.8, 16.07], [2.93, 0.7, 16.1], [3.76, 3.61, 16.11], [4.58, 6.52, 16.1], [5.01, -1.46, 16.07], [5.86, 1.45, 16.11], [6.68, 4.35, 16.11], [12.95, -2.19, 16.08], [7.94, -0.72, 16.08], [8.79, 2.18, 16.1], [10.87, -0.01, 16.09], [8.36, 3.87, 17.34], [10.47, 1.69, 17.32], [0.42, 4.59, 17.33], [12.54, -0.5, 17.31], [2.51, 2.39, 17.33], [3.33, 5.31, 17.34], [9.2, 6.75, 17.32], [4.61, 0.23, 17.34], [5.43, 3.14, 17.38], [6.26, 6.04, 17.33], [6.68, -1.93, 17.32], [7.54, 0.97, 17.33], [9.6, -1.2, 17.31], [-4.08, 8.66, 1.38], [-0.02, 1.56, 1.38], [-1.4, 3.92, 1.42], [-2.73, 6.33, 1.42], [-1.34, 8.67, 1.4], [2.7, 1.57, 1.36], [1.33, 3.89, 1.4], [0.01, 6.28, 1.46], [1.4, 8.61, 1.4], [5.46, 1.57, 1.36], [4.07, 3.91, 1.36], [2.74, 6.24, 1.4], [4.1, 8.62, 1.38], [8.16, 1.56, 1.36], [6.78, 3.95, 1.36], [5.44, 6.3, 1.37], [-2.72, 7.88, 3.61], [1.35, 0.8, 3.59], [-0.02, 3.14, 3.61], [-1.38, 5.5, 3.62], [0.01, 7.85, 3.59], [4.08, 0.8, 3.58], [2.72, 3.14, 3.59], [1.36, 5.48, 3.62], [2.74, 7.84, 3.6], [6.8, 0.79, 3.59], [5.44, 3.14, 3.58], [4.09, 5.48, 3.6], [5.44, 7.85, 3.59], [9.51, 0.78, 3.6], [8.14, 3.14, 3.58], [6.79, 5.5, 3.6], [-1.37, 7.09, 5.8], [2.72, 0.03, 5.82], [1.37, 2.36, 5.83], [-0.01, 4.71, 5.82], [1.37, 7.06, 5.8], [5.43, 0.02, 5.8], [4.07, 2.37, 5.76], [2.72, 4.67, 5.84], [4.07, 7.05, 5.83], [8.17, 0.01, 5.81], [6.78, 2.38, 5.82], [5.42, 4.71, 5.83], [6.78, 7.08, 5.81], [10.89, 0.02, 5.83], [9.51, 2.37, 5.82], [8.12, 4.72, 5.82], [-0.0, 6.31, 7.98], [4.08, -0.72, 7.99], [1.32, 3.9, 8.01], [2.75, 6.19, 8.0], [6.85, -0.81, 8.0], [3.82, 2.51, 8.22], [5.41, 6.26, 8.03], [9.53, -0.8, 8.04], [8.17, 1.6, 8.04], [6.72, 3.96, 8.02], [8.12, 6.33, 8.01], [12.24, -0.73, 8.03], [10.89, 1.58, 8.04], [9.45, 3.94, 8.02], [1.31, 5.47, 10.15], [0.05, 7.87, 10.17], [4.15, 0.84, 10.3], [2.61, 3.14, 10.44], [4.04, 5.42, 10.26], [2.75, 7.77, 10.27], [6.87, 0.75, 10.34], [5.4, 3.14, 10.39], [6.75, 5.56, 10.3], [5.45, 7.89, 10.33], [9.51, 0.76, 10.33], [8.1, 3.22, 10.32], [-1.39, 5.6, 10.18], [-2.69, 7.98, 10.27], [1.31, 0.82, 10.36], [-0.09, 3.15, 10.28], [5.78, 1.38, 7.92]]}, "notes_on_the_results": {"doubts": ["For Si in place of Ir, with one Ir vacancy, at the interface: the host can rebuild around it into a structure that is 0.81 eV lower in r²SCAN, at the relaxations' settings. That was set aside, so its forms here are only metastable, and a route through rebuilt ones might have a lower top."]}, "run_times": ["search for forms and paths on the learned potential PET-MAD, 17 runs (107 to 187 atoms): 2 to 817 s each on 8 vCPUs (AMD EPYC, Intel Xeon).", "search for forms and paths on the learned potential PET-MAD, 2 runs (186 to 188 atoms): 6,523 to 8,045 s each on 16 vCPUs (AMD EPYC).", "r²SCAN relaxations of forms, paths and saddles in the DFT code, 54 runs (186 to 187 atoms): 494 to 1,963 s each on 16 vCPUs (AMD EPYC, AMD EPYC 9755, Intel Xeon, Intel Xeon 6975P-C, Intel Xeon Platinum 8375C, Intel Xeon Platinum 8488C).", "r²SCAN single point, with a search for lower electronic states, in the DFT code, 16 runs (108 to 187 atoms): 43 to 104 s each on one H100.", "PBEsol stresses of the perfect crystal, for its lattice, in the DFT code (1 atoms): 5 s on 16 vCPUs (AMD EPYC).", "PBEsol single point, with a search for lower electronic states, in the DFT code, 9 runs (107 to 187 atoms): 22 to 48 s each on one H100.", "RPBE stresses of the perfect crystal, for its lattice, in the DFT code (1 atoms): 5 s on 16 vCPUs (AMD EPYC).", "RPBE single point, with a search for lower electronic states, in the DFT code, 9 runs (107 to 187 atoms): 23 to 52 s each on one H100.", "r²SCAN single point, with a search for lower electronic states, in the DFT code, 2 runs (108 to 187 atoms): 49 to 126 s each on one H200.", "PBEsol single point, with a search for lower electronic states, in the DFT code, 2 runs (108 to 187 atoms): 20 to 70 s each on one H200.", "RPBE single point, with a search for lower electronic states, in the DFT code, 2 runs (108 to 187 atoms): 27 to 78 s each on one H200.", "r²SCAN relaxations of forms, paths and saddles in the DFT code, 5 runs (107 to 108 atoms): 547 to 1,290 s each on 8 vCPUs (AMD EPYC, Intel Xeon).", "r²SCAN single point, with a search for lower electronic states, in the DFT code, 4 runs (107 atoms): 375 to 404 s each on 16 vCPUs (AMD EPYC)."]}